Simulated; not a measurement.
{"material": "Cmcm VB(001) on I-42d ZnCN₂(110)", "family": "metals on semiconductors and insulators", "design": {"substrate": "ZnCN2", "film": "VB", "fit": 1}, "method": "One abrupt interface between two stoichiometric slabs in vacuum, at 0 K, with the film strained to the substrate. Indices are on the axes of each space group's standard setting. Each crystal was relaxed beforehand in r²SCAN+rVV10 in VASP. The learned potential PET-MAD ranked its faces and endings, and with D3 chose the arrangement, and but for magnetic metals and some other magnets set the film's thinning and inner displacements and each slab's far face, which DFT holds as they are. r²SCAN+rVV10 in our DFT code (PAW, 480 eV, dipole correction) relaxed up to 6 Å on each side of the interface, and the same atoms of each slab alone, for up to three pairs of endings. The values are those of the pair with the highest work of separation less the cost of its two cuts, which is the potential's less what the bare slabs gain in DFT. Band edges are those of the unstrained bulk crystals in HSE06, plus any spin–orbit shift from r²SCAN in VASP, lined up by the atoms' potentials in each slab's middle, and followed to the interface along any field there.", "check_against_measurements": {"summary": "The barriers were compared with published measurements on 249 pairs, whatever face was measured and with a pair's two barriers related by its measured gap, and were 0.45 eV off for electrons and 0.53 for holes (root mean square), with the largest misses on wide gaps. Their differences between two substrates under one metal beat predicting none, though for electrons only narrowly without the gaps of over 5 eV, but those between two metals on one substrate didn't: they were 0.44 eV off against 0.38, though 70% of those measured at 0.2 eV or more had the right sign. The works were compared with those of 62 pairs, mostly from liquid drops on ceramics or glass and then raised by 28% (the median by which the solid metals' calculated surface energies exceed their liquids' measured surface tensions), and were 0.76 J/m² too high on average, most of all on nitrides, SiC and diamond, and their differences were worse than predicting none (1.04 against 0.54 J/m²). The dipole is unchecked. Where two metals' barriers were calculated to differ by 0.65 eV or more, the measured difference was typically a third of that, so a ranking of metals is the calculation's, and may not hold in real contacts. The 25 electron barriers that were calculated at 0.6 eV or less, with 1.5 eV or more for holes, were 0.5 eV too low on average. About a fifth of the library was added after this comparison: most of its magnets, ordered alloys and semimetals, every crystal of over 24 atoms, and those with Pr, Nd or a noble gas. Eleven electron barriers with those metals, seven of them Cr's, were then 0.77 eV off, or 0.43 without Cr on BN, which was 2.2 eV too low. Three more were stopped unfinished.", "properties": {"electron barrier": {"bar": "missed, with an error in a change of substrate of 0.63 eV, against a bar of 0.40 and 1.31 for predicting no change", "least_change_taken_as_resolved": "0.65 eV"}, "hole barrier": {"bar": "missed, with an error in a change of substrate of 0.80 eV, against a bar of 0.40 and 1.71 for predicting no change", "least_change_taken_as_resolved": "0.8 eV"}}, "failed": {"a barrier's change between two metals on one substrate": "an error of 0.44 eV, against a bar of 0.40 and 0.38 for predicting no change", "work of separation": "an error in a change of 1.04 J/m², against a bar of 0.45 and 0.54 for predicting no change"}}, "known_limit": "Against measurements of liquid metals on crystals with a gap, this method's works of separation did worse than predicting no change. They are those of ideal, clean faces, and can be many times the measured ones, above all on diamond, SiC and nitrides. Our DFT code often warns that a k-mesh, which is shifted off Γ, lacks the crystal's symmetry. For 107 bulk crystals with that warning, the HSE06 gaps were within 0.1 eV of VASP's. Its effect on the slabs is untested.", "warnings": ["Nothing tests how far the two crystals would react in time, or whether this interface could be grown. Other faces, endings or oxygen contents can give very different values."], "caution": "Some of these results are doubtful; see the notes after them.", "substrate": {"formula": "ZnCN2", "space_group": "I-42d", "lattice_lengths_A": [8.693, 8.693, 5.449], "face": "(110)", "cells_in_the_ending": 1, "outer_planes_before_relaxing": "N, ZnC at 0.5 Å, N₂ at 0.8 Å, ZnC at 1.1 Å", "on_the_relaxed_bare_face": "each element's outermost atom lies at a depth of 0.0 Å for N, 0.3 Å for C and 0.9 Å for Zn", "hse06_gap_eV": 4.92, "r2scan_rvv10_gap_without_spin_orbit_coupling_eV": 3.79, "spin_orbit_coupling_included": true, "bare_ionisation_energy_eV": 7.4, "bare_electron_affinity_eV": 2.48}, "film": {"formula": "VB", "space_group": "Cmcm", "lattice_lengths_A": [3.031, 7.999, 2.955], "face": "(001)", "cells_in_the_ending": 1, "outer_planes_before_relaxing": "VB, VB at 1.5 Å, VB at 3.0 Å", "on_the_relaxed_bare_face": "each element's outermost atom lies at a depth of 0.0 Å for B and 0.0 Å for V", "note": "The lattice lengths are the unstrained crystal's, and the bare levels the strained film's.", "bare_work_function_eV": 4.07}, "fit": "8 cells of VB(001) on 3 of ZnCN₂(110), with [210] along [1-13], in 100.5 Å² and 272 atoms; the film is strained by +2.2% and +1.4% in the plane and −0.4% along its normal", "values": {"electron_barrier_eV": 2.57, "hole_barrier_eV": 2.35, "work_of_separation_J_per_m2": 1.33, "shortest_distance_across_A": 1.54, "interface_dipole_eV": -0.98}, "standard_errors": {}, "definitions": {"electron_barrier_eV": "The substrate's conduction edge less the Fermi level.", "hole_barrier_eV": "The Fermi level less the substrate's valence edge.", "work_of_separation_J_per_m2": "The energy to part the interface into two relaxed slabs, with the film still strained.", "shortest_distance_across_A": "The shortest distance between an atom of the substrate and one of the film.", "interface_dipole_eV": "How far joining raises the film's levels against the substrate's, from where a common vacuum level puts them."}, "search": ["the learned potential PET-MAD, with D3's dispersion, relaxed 32 placings, and has a work of separation of 1.48 J/m² for this one", "ZnCN₂ ends, before relaxing and in one cell of its face, in N, ZnC at 0.5 Å, N₂ at 0.8 Å, ZnC at 1.1 Å", "VB ends, before relaxing and in one cell of its face, in VB, VB at 1.5 Å, VB at 3.0 Å"], "other_endings": [], "bonding": "shortest distance across 1.54 Å (B–C, the film's atom first); contacts within 1.17 times their covalent radii and 0.7 Å of both atoms' shortest: B–C 1.0 per nm² at 1.54 Å, V–N 6.0 per nm² at 2.00–2.14 Å, B–Zn 2.0 per nm² at 2.11–2.35 Å, V–Zn 6.0 per nm² at 2.51–3.00 Å, V–C 1.0 per nm² at 2.55 Å", "structure": {"cell_A": [[8.174, 6.147, 0.0], [-8.174, 6.147, 0.0], [0.0, 0.0, 43.2]], "symbols": "N C Zn N N Zn C N N C Zn N N Zn C N N C Zn N N Zn C N N C Zn N N Zn C N N C Zn N N Zn C N N C Zn N N Zn C N N C Zn N N Zn C N N C Zn N N Zn C N N C Zn N N Zn C N N C Zn N N Zn C N N C Zn N N Zn C N N C Zn N N Zn C N N C Zn N N Zn C N N C Zn N N Zn C N N C Zn N N Zn C N N C Zn N N Zn C N N C Zn N N Zn C N N C Zn N N Zn C N V B V B V B V B V B V B V B V B V B V B V B V B V B V B V B V B V B V B V B V B V B V B V B V B V B V B V B V B V B V B V B V B V B V B V B V B V B V B V B V B V B V B V B V B V B V B V B V B V B V B V B V B V B V B V B V B V B V B V B V B V B V B V B V B", "substrate_atoms": 144, "positions_from_the_learned_potential_A": [[0.98, 7.58, 7.25], [2.07, 7.97, 7.47], [-4.85, 4.11, 8.06], [3.23, 8.4, 7.68], [-6.38, 5.27, 8.0], [-0.68, 7.3, 8.12], [0.67, 11.08, 8.35], [-0.44, 10.82, 8.79], [-0.48, 7.56, 10.18], [0.64, 7.28, 10.57], [-3.4, 4.97, 10.77], [1.76, 6.94, 10.93], [-5.02, 3.85, 11.02], [3.39, 7.99, 11.26], [2.05, 10.37, 11.38], [0.94, 10.69, 11.78], [-1.8, 7.76, 13.25], [-0.68, 8.1, 13.64], [0.68, 10.48, 13.77], [0.43, 8.48, 13.97], [-3.65, 5.41, 14.13], [2.04, 7.4, 14.33], [-4.77, 5.02, 14.46], [-5.88, 4.69, 14.85], [2.29, 7.61, 16.32], [-2.04, 7.27, 16.71], [-6.13, 4.89, 16.84], [-0.93, 6.89, 17.04], [0.43, 9.96, 17.2], [0.68, 7.96, 17.4], [-0.68, 10.35, 17.53], [-4.52, 4.53, 17.92], [0.93, 7.79, 19.37], [2.06, 8.05, 19.73], [-4.83, 4.26, 19.89], [3.2, 8.39, 20.02], [-6.47, 5.33, 20.34], [-0.67, 7.39, 20.39], [0.61, 11.1, 20.73], [-0.5, 10.76, 21.14], [-0.22, 7.59, 22.37], [0.81, 7.36, 22.96], [-3.17, 4.67, 22.69], [1.84, 7.04, 23.59], [-4.96, 3.8, 22.64], [3.62, 8.23, 23.69], [2.2, 10.32, 23.2], [1.18, 10.62, 23.81], [-4.47, 7.58, 7.25], [-3.38, 7.97, 7.47], [-2.12, 10.26, 8.06], [-2.22, 8.4, 7.68], [4.52, 5.27, 8.0], [-6.13, 7.3, 8.12], [3.39, 4.94, 8.35], [2.29, 4.68, 8.79], [-5.93, 7.56, 10.18], [-4.81, 7.28, 10.57], [-0.68, 11.12, 10.77], [-3.69, 6.94, 10.93], [-2.3, 9.99, 11.02], [-2.06, 7.99, 11.26], [4.77, 4.22, 11.38], [3.67, 4.55, 11.78], [0.93, 1.61, 13.25], [2.04, 1.95, 13.64], [3.41, 4.33, 13.77], [-5.02, 8.48, 13.97], [-0.93, 11.55, 14.13], [-3.41, 7.4, 14.33], [6.13, 5.02, 14.46], [5.02, 4.69, 14.85], [-3.16, 7.61, 16.32], [0.68, 1.13, 16.71], [4.77, 4.89, 16.84], [-6.38, 6.89, 17.04], [3.16, 3.81, 17.2], [-4.77, 7.96, 17.4], [2.04, 4.2, 17.53], [-1.8, 10.68, 17.92], [-4.56, 7.75, 19.46], [-3.44, 8.07, 19.82], [-2.03, 10.42, 19.9], [-2.31, 8.44, 20.13], [4.54, 5.37, 20.28], [-6.15, 7.32, 20.57], [3.39, 5.11, 20.57], [2.22, 4.93, 20.9], [-5.8, 7.46, 22.65], [-4.64, 7.09, 22.79], [-0.72, 10.58, 23.14], [-3.49, 6.68, 22.83], [-2.39, 9.41, 23.73], [-1.81, 7.42, 23.63], [4.62, 3.7, 23.6], [3.51, 4.13, 23.58], [-1.75, 1.43, 7.25], [-0.65, 1.83, 7.47], [0.6, 4.11, 8.06], [0.51, 2.26, 7.68], [-0.93, 5.27, 8.0], [4.77, 7.3, 8.12], [-2.05, 4.94, 8.35], [-3.16, 4.68, 8.79], [4.97, 7.56, 10.18], [6.09, 7.28, 10.57], [2.04, 4.97, 10.77], [-0.97, 0.79, 10.93], [0.43, 3.85, 11.02], [0.66, 1.84, 11.26], [-0.68, 4.22, 11.38], [-1.78, 4.55, 11.78], [3.65, 7.76, 13.25], [4.77, 8.1, 13.64], [-2.04, 4.33, 13.77], [-2.29, 2.33, 13.97], [1.8, 5.41, 14.13], [-0.68, 1.26, 14.33], [0.68, 5.02, 14.46], [-0.43, 4.69, 14.85], [-0.43, 1.46, 16.32], [3.41, 7.27, 16.71], [-0.68, 4.89, 16.84], [4.52, 6.89, 17.04], [-2.29, 3.81, 17.2], [-2.04, 1.82, 17.4], [-3.41, 4.2, 17.53], [0.93, 4.53, 17.92], [-1.72, 1.56, 19.39], [-0.63, 1.92, 19.83], [0.69, 4.29, 19.87], [0.45, 2.32, 20.23], [-0.88, 5.43, 20.18], [4.82, 7.39, 20.4], [-1.98, 4.96, 20.4], [-3.05, 4.48, 20.72], [5.0, 7.54, 22.43], [5.69, 6.77, 23.07], [1.9, 5.0, 22.81], [6.36, 6.02, 23.76], [0.46, 3.96, 23.57], [0.92, 2.09, 23.88], [-0.62, 4.19, 24.38], [-1.96, 4.26, 24.15], [0.37, 2.68, 35.94], [2.9, 2.68, 35.95], [-6.06, 7.29, 34.58], [-0.23, 1.14, 34.51], [0.44, 2.68, 33.05], [2.81, 2.68, 33.06], [-6.06, 7.29, 31.59], [-0.26, 1.14, 31.58], [0.43, 2.68, 30.13], [2.81, 2.68, 30.13], [-6.06, 7.28, 28.68], [-0.27, 1.15, 28.64], [0.48, 2.68, 27.2], [2.76, 2.68, 27.23], [-5.99, 7.25, 25.81], [-0.14, 1.23, 25.71], [4.46, 7.29, 35.94], [-1.19, 1.14, 35.95], [6.2, 5.75, 34.58], [3.86, 5.75, 34.51], [4.52, 7.29, 33.05], [-1.27, 1.14, 33.06], [6.2, 5.75, 31.59], [3.83, 5.75, 31.58], [4.52, 7.29, 30.11], [-1.28, 1.15, 30.12], [6.2, 5.78, 28.65], [3.82, 5.76, 28.65], [4.54, 7.27, 27.12], [-1.25, 1.18, 27.1], [6.3, 5.76, 25.71], [3.79, 5.75, 25.82], [-3.72, 7.29, 35.94], [-1.19, 7.29, 35.95], [-1.97, 5.75, 34.58], [-4.32, 5.75, 34.51], [-3.65, 7.29, 33.05], [-1.27, 7.29, 33.06], [-1.97, 5.75, 31.59], [-4.35, 5.75, 31.58], [-3.65, 7.28, 30.12], [-1.28, 7.29, 30.12], [-1.98, 5.75, 28.65], [-4.35, 5.74, 28.67], [-3.66, 7.26, 27.16], [-1.33, 7.29, 27.18], [-1.93, 5.65, 25.7], [-4.43, 5.71, 25.81], [0.37, 11.9, 35.94], [-5.28, 5.75, 35.95], [2.11, 10.36, 34.58], [-0.23, 10.36, 34.51], [0.44, 11.9, 33.05], [-5.36, 5.75, 33.06], [2.11, 10.36, 31.59], [-0.26, 10.36, 31.58], [0.43, 11.9, 30.12], [-5.37, 5.74, 30.13], [2.11, 10.34, 28.65], [-0.27, 10.36, 28.66], [0.44, 11.9, 27.15], [-5.39, 5.73, 27.23], [2.08, 10.42, 25.7], [-0.35, 10.37, 25.87], [4.46, 4.21, 35.94], [-1.19, 10.36, 35.95], [-1.97, 8.82, 34.58], [-4.32, 8.82, 34.51], [4.52, 4.22, 33.05], [-1.27, 10.36, 33.06], [-1.97, 8.83, 31.59], [-4.35, 8.82, 31.58], [4.52, 4.22, 30.12], [-1.28, 10.37, 30.13], [-1.98, 8.83, 28.66], [-4.35, 8.82, 28.67], [4.53, 4.21, 27.16], [-1.34, 10.38, 27.25], [-1.96, 8.9, 25.75], [-4.4, 8.76, 25.87], [-3.72, 4.21, 35.94], [-1.19, 4.21, 35.95], [-1.97, 2.68, 34.58], [3.86, 8.82, 34.51], [-3.65, 4.22, 33.05], [-1.27, 4.22, 33.06], [-1.97, 2.68, 31.59], [3.83, 8.82, 31.58], [-3.65, 4.21, 30.12], [-1.28, 4.22, 30.12], [-1.97, 2.68, 28.63], [3.81, 8.81, 28.63], [-3.67, 4.19, 27.14], [-1.28, 4.22, 27.2], [-1.92, 2.81, 25.67], [3.78, 8.8, 25.72], [0.37, 8.82, 35.94], [2.9, 8.82, 35.95], [2.11, 7.29, 34.58], [-0.23, 7.29, 34.51], [0.44, 8.83, 33.05], [2.81, 8.83, 33.06], [2.11, 7.29, 31.59], [-0.26, 7.29, 31.58], [0.43, 8.82, 30.11], [2.81, 8.82, 30.11], [2.11, 7.29, 28.63], [-0.28, 7.3, 28.64], [0.41, 8.82, 27.11], [2.77, 8.81, 27.12], [2.16, 7.21, 25.66], [-0.43, 7.3, 25.71], [0.37, 5.75, 35.94], [2.9, 5.75, 35.95], [2.11, 4.21, 34.58], [-0.23, 4.21, 34.51], [0.44, 5.75, 33.05], [2.81, 5.75, 33.06], [2.11, 4.22, 31.59], [-0.26, 4.21, 31.58], [0.43, 5.76, 30.12], [2.81, 5.76, 30.12], [2.11, 4.22, 28.66], [-0.26, 4.23, 28.66], [0.44, 5.81, 27.14], [2.77, 5.73, 27.18], [2.27, 4.15, 25.58], [-0.17, 4.22, 25.87]], "relaxed_positions_A": [[0.98, 7.58, 7.25], [2.07, 7.97, 7.47], [-4.85, 4.11, 8.06], [3.23, 8.4, 7.68], [-6.38, 5.27, 8.0], [-0.68, 7.3, 8.12], [0.67, 11.08, 8.35], [-0.44, 10.82, 8.79], [-0.48, 7.56, 10.18], [0.64, 7.28, 10.57], [-3.4, 4.97, 10.77], [1.76, 6.94, 10.93], [-5.02, 3.85, 11.02], [3.39, 7.99, 11.26], [2.05, 10.37, 11.38], [0.94, 10.69, 11.78], [-1.8, 7.76, 13.25], [-0.68, 8.1, 13.64], [0.68, 10.48, 13.77], [0.43, 8.48, 13.97], [-3.65, 5.41, 14.13], [2.04, 7.4, 14.33], [-4.77, 5.02, 14.46], [-5.88, 4.69, 14.85], [2.29, 7.61, 16.32], [-2.04, 7.27, 16.71], [-6.13, 4.89, 16.84], [-0.93, 6.89, 17.04], [0.43, 9.96, 17.2], [0.68, 7.96, 17.4], [-0.68, 10.35, 17.53], [-4.52, 4.53, 17.92], [0.94, 7.81, 19.37], [2.07, 8.07, 19.73], [-4.82, 4.29, 19.91], [3.21, 8.41, 20.03], [-6.46, 5.36, 20.31], [-0.65, 7.43, 20.45], [0.62, 11.12, 20.7], [-0.48, 10.77, 21.12], [-0.17, 7.63, 22.42], [0.87, 7.37, 22.98], [-3.16, 4.66, 22.73], [1.91, 7.02, 23.57], [-4.95, 3.79, 22.66], [3.68, 8.24, 23.71], [2.19, 10.3, 23.19], [1.17, 10.57, 23.82], [-4.47, 7.58, 7.25], [-3.38, 7.97, 7.47], [-2.12, 10.26, 8.06], [-2.22, 8.4, 7.68], [4.52, 5.27, 8.0], [-6.13, 7.3, 8.12], [3.39, 4.94, 8.35], [2.29, 4.68, 8.79], [-5.93, 7.56, 10.18], [-4.81, 7.28, 10.57], [-0.68, 11.12, 10.77], [-3.69, 6.94, 10.93], [-2.3, 9.99, 11.02], [-2.06, 7.99, 11.26], [4.77, 4.22, 11.38], [3.67, 4.55, 11.78], [0.93, 1.61, 13.25], [2.04, 1.95, 13.64], [3.41, 4.33, 13.77], [-5.02, 8.48, 13.97], [-0.93, 11.55, 14.13], [-3.41, 7.4, 14.33], [6.13, 5.02, 14.46], [5.02, 4.69, 14.85], [-3.16, 7.61, 16.32], [0.68, 1.13, 16.71], [4.77, 4.89, 16.84], [-6.38, 6.89, 17.04], [3.16, 3.81, 17.2], [-4.77, 7.96, 17.4], [2.04, 4.2, 17.53], [-1.8, 10.68, 17.92], [-4.53, 7.74, 19.43], [-3.41, 8.08, 19.81], [-2.04, 10.46, 19.91], [-2.29, 8.47, 20.14], [4.54, 5.41, 20.25], [-6.12, 7.35, 20.56], [3.39, 5.15, 20.55], [2.23, 4.97, 20.9], [-5.75, 7.47, 22.58], [-4.59, 7.09, 22.73], [-0.7, 10.53, 23.14], [-3.44, 6.67, 22.81], [-2.31, 9.36, 23.75], [-1.79, 7.38, 23.67], [4.72, 3.69, 23.54], [3.63, 4.16, 23.43], [-1.75, 1.43, 7.25], [-0.65, 1.83, 7.47], [0.6, 4.11, 8.06], [0.51, 2.26, 7.68], [-0.93, 5.27, 8.0], [4.77, 7.3, 8.12], [-2.05, 4.94, 8.35], [-3.16, 4.68, 8.79], [4.97, 7.56, 10.18], [6.09, 7.28, 10.57], [2.04, 4.97, 10.77], [-0.97, 0.79, 10.93], [0.43, 3.85, 11.02], [0.66, 1.84, 11.26], [-0.68, 4.22, 11.38], [-1.78, 4.55, 11.78], [3.65, 7.76, 13.25], [4.77, 8.1, 13.64], [-2.04, 4.33, 13.77], [-2.29, 2.33, 13.97], [1.8, 5.41, 14.13], [-0.68, 1.26, 14.33], [0.68, 5.02, 14.46], [-0.43, 4.69, 14.85], [-0.43, 1.46, 16.32], [3.41, 7.27, 16.71], [-0.68, 4.89, 16.84], [4.52, 6.89, 17.04], [-2.29, 3.81, 17.2], [-2.04, 1.82, 17.4], [-3.41, 4.2, 17.53], [0.93, 4.53, 17.92], [-1.71, 1.58, 19.39], [-0.62, 1.94, 19.82], [0.69, 4.33, 19.89], [0.47, 2.34, 20.21], [-0.87, 5.47, 20.18], [4.84, 7.42, 20.44], [-1.97, 4.98, 20.41], [-3.04, 4.5, 20.73], [5.05, 7.55, 22.44], [5.74, 6.75, 23.08], [1.96, 5.02, 22.85], [6.4, 5.99, 23.75], [0.55, 3.98, 23.66], [1.0, 2.08, 23.87], [-0.58, 4.17, 24.41], [-1.91, 4.25, 24.16], [0.34, 2.67, 35.98], [2.87, 2.67, 35.99], [-6.09, 7.28, 34.61], [-0.26, 1.14, 34.55], [0.41, 2.67, 33.08], [2.79, 2.67, 33.09], [-6.09, 7.29, 31.62], [-0.29, 1.14, 31.62], [0.4, 2.68, 30.16], [2.78, 2.68, 30.16], [-6.07, 7.28, 28.7], [-0.29, 1.15, 28.68], [0.46, 2.68, 27.26], [2.75, 2.69, 27.27], [-6.02, 7.26, 25.88], [-0.15, 1.24, 25.74], [4.43, 7.28, 35.98], [-1.22, 1.14, 35.99], [6.17, 5.75, 34.61], [3.83, 5.75, 34.55], [4.5, 7.28, 33.08], [-1.3, 1.14, 33.09], [6.17, 5.75, 31.62], [3.8, 5.75, 31.62], [4.49, 7.28, 30.14], [-1.3, 1.15, 30.15], [6.18, 5.77, 28.68], [3.79, 5.75, 28.68], [4.51, 7.26, 27.14], [-1.28, 1.18, 27.14], [6.31, 5.76, 25.74], [3.77, 5.71, 25.83], [-3.74, 7.28, 35.98], [-1.22, 7.28, 35.99], [-2.0, 5.75, 34.61], [-4.35, 5.75, 34.55], [-3.68, 7.28, 33.08], [-1.3, 7.28, 33.09], [-2.0, 5.75, 31.62], [-4.38, 5.75, 31.62], [-3.69, 7.28, 30.15], [-1.31, 7.28, 30.15], [-2.0, 5.75, 28.68], [-4.38, 5.73, 28.69], [-3.68, 7.27, 27.18], [-1.36, 7.28, 27.2], [-1.96, 5.64, 25.76], [-4.45, 5.73, 25.83], [0.34, 11.89, 35.98], [-5.31, 5.75, 35.99], [2.08, 10.36, 34.61], [-0.26, 10.36, 34.55], [0.41, 11.89, 33.08], [-5.39, 5.75, 33.09], [2.08, 10.36, 31.62], [-0.29, 10.36, 31.62], [0.4, 11.9, 30.15], [-5.39, 5.73, 30.16], [2.09, 10.34, 28.68], [-0.29, 10.36, 28.7], [0.41, 11.91, 27.2], [-5.42, 5.72, 27.26], [2.05, 10.43, 25.73], [-0.34, 10.38, 25.91], [4.43, 4.21, 35.98], [-1.22, 10.36, 35.99], [-2.0, 8.82, 34.61], [-4.35, 8.82, 34.55], [4.5, 4.21, 33.08], [-1.3, 10.36, 33.09], [-2.0, 8.82, 31.62], [-4.38, 8.82, 31.62], [4.49, 4.22, 30.14], [-1.31, 10.36, 30.16], [-2.0, 8.82, 28.69], [-4.37, 8.82, 28.7], [4.51, 4.21, 27.19], [-1.36, 10.38, 27.28], [-1.95, 8.91, 25.78], [-4.44, 8.78, 25.88], [-3.74, 4.21, 35.98], [-1.22, 4.21, 35.99], [-2.0, 2.67, 34.61], [3.83, 8.82, 34.55], [-3.68, 4.21, 33.08], [-1.3, 4.21, 33.09], [-2.0, 2.68, 31.62], [3.8, 8.82, 31.62], [-3.69, 4.2, 30.14], [-1.31, 4.21, 30.15], [-1.99, 2.67, 28.67], [3.79, 8.81, 28.65], [-3.69, 4.19, 27.16], [-1.31, 4.21, 27.24], [-1.95, 2.81, 25.71], [3.74, 8.81, 25.75], [0.34, 8.82, 35.98], [2.87, 8.82, 35.99], [2.08, 7.28, 34.61], [-0.26, 7.28, 34.55], [0.41, 8.82, 33.08], [2.79, 8.82, 33.09], [2.08, 7.29, 31.62], [-0.29, 7.28, 31.62], [0.4, 8.82, 30.14], [2.78, 8.81, 30.14], [2.09, 7.28, 28.66], [-0.31, 7.29, 28.67], [0.37, 8.81, 27.16], [2.73, 8.8, 27.15], [2.14, 7.2, 25.69], [-0.43, 7.27, 25.73], [0.34, 5.75, 35.98], [2.87, 5.75, 35.99], [2.08, 4.21, 34.61], [-0.26, 4.21, 34.55], [0.41, 5.75, 33.08], [2.79, 5.75, 33.09], [2.08, 4.21, 31.62], [-0.29, 4.21, 31.62], [0.4, 5.75, 30.15], [2.78, 5.75, 30.15], [2.09, 4.21, 28.69], [-0.28, 4.22, 28.69], [0.42, 5.79, 27.19], [2.74, 5.72, 27.21], [2.22, 4.14, 25.67], [-0.22, 4.2, 25.9]], "largest_force_eV_per_A": 0.071}, "notes_on_the_results": {"warnings": ["The joined cell has rearranged, moving an atom of N in ZnCN₂ by 1.4 Å, and another search could end elsewhere."]}, "run_times": ["structure search with the learned potential PET-MAD and D3 (272 atoms): 945 s on 16 vCPUs (AMD EPYC).", "r²SCAN+rVV10 potentials and edges of a bulk crystal in our DFT code (16 atoms): 10 s on 16 vCPUs (AMD EPYC).", "HSE06 band edges of a bulk crystal in our DFT code (16 atoms): 15 s on 16 vCPUs (AMD EPYC).", "r²SCAN+rVV10 relaxation of a slab in our DFT code, 3 runs (128 to 272 atoms): 145 to 2,229 s each on 16 vCPUs (AMD EPYC, Intel Xeon).", "r²SCAN+rVV10 single point of a slab in our DFT code (272 atoms): 578 s on 60 vCPUs (Intel Xeon).", "r²SCAN+rVV10 single point of a slab in our DFT code, 2 runs (128 to 144 atoms): 166 to 203 s each on 16 vCPUs (Intel Xeon)."]}